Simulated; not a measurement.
{"film": "amorphous In–Ga–Zn oxide (In:Ga:Zn = 2:1:3)", "defect": "one F in place of an O", "method": "Plane-wave PAW DFT in our DFT code, at the one k-point (¼, ¼, ¼) and at the film's own fixed lattice. r²SCAN found the structures, with the middle of a smooth cutoff at 330 eV in the searches and then at 540 eV. HSE06, DD-PBE0 and HISS are single points at those structures, at 510 eV. DD-PBE0 has 1/ε∞ = 0.26 of exact exchange, by the film's calculated ε∞, and HISS is a double range-separated hybrid. An even number of electrons was relaxed without spin, and then tested for a lower magnetic state in r²SCAN, but not in the hybrids. \"HSE06, relaxed\" is no single point, but has each structure converged again in HSE06. At each charge DFT relaxed starting structures about the site. Where a first round of those gave a form of the wanted sort, with an even number of electrons, a learned potential proposed more. The lowest form of that sort was taken, which needn't be the lowest in the cell. Where hops were searched, it then settled, step by step, into any lower minimum that it reaches with its charge kept, either over less than 0.2 eV or, if that minimum is no hop away, by a way no higher than its lowest hop. The film wasn't annealed about it. At +1 it's the ion F⁻ at the chosen O's site, or within 2.5 Å of it. At −1, r²SCAN searched for a form that traps two further electrons on metals, of which one lies within 4.2 Å of that site or of the ion. Where there is none, or the level (+1/−1) lies over the conduction edge, it's a shallow donor as far as this search shows, and any such trap is at most metastable. Its starts had the ion at or beside its site, so that form and level are for an ion that has had no time to diffuse away. Parting into a neutral vacancy and a distant ion is often lower, and is estimated apart, where both were calculated. That adds the vacancy's formation energy to that of the added ion that is its cell's lowest in r²SCAN, with no interaction or barrier. Charge 0 wasn't searched, since all three traps of one electron that we tested gave it to the band in a larger cell. A hop moves the defect by over 1.5 Å, or changes which anions are bonded to each other. It keeps its charge all the way, and in r²SCAN has a barrier back of at least 0.15 eV. Ways on which the charge leaves for a band weren't aimed at, and don't count. A move of under 2.5 Å counts only if the ion both loses a metal and gains one. Changing places with an O was hardly searched. A hop may only cross the void that it's in, and leaving that can take several times as much, so the lowest doesn't show how mobile it is. Its hops were aimed at places between the film's atoms. Most leave its own site vacant, though an O may move in. Those by way of a second vacancy, which may be far lower, weren't searched. A hop's barrier is r²SCAN's highest saddle over the start, with no zero-point energy or correction for images. Where it has several, those within 0.1 eV of that one were tested too, and some lower ones, as where its prefactor is large. Its rate adds the waiting time over any of them that lengthens the wait by a quarter or more in some method. An untested one may still be the slowest. A rate is along that one way, and counts no time in any minimum but the start. A hop's end may fall further. A single hop may be undone, so these aren't the activation energies of diffusion. Rates are from harmonic transition-state theory with quantum modes and no thermal expansion, times Skodje and Truhlar's tunnelling factor for a parabolic barrier. A prefactor is one saddle's rate divided by exp(−barrier/kT), so it includes the zero-point energy, which the barrier leaves out. Every method's rate has r²SCAN's prefactor, in which any other mode within 15 cm⁻¹ of zero counts as 15. A hop is a site's lowest of its sort in r²SCAN, even where the defect would sooner ionise. A site has no value where none of that sort was converged, and may have none where its search suggests a lower one, so those that have one needn't be typical. Nor has it one in a method in which the hop is shallow, with a filled level at its start or a counted saddle over the conduction edge or within 0.3 eV of it. Of a site's hops that end with the same sort of bonds among anions, only the lowest counts, and none does where a lower way was left unjoined. Two sites that lead to one form and hop count once. Each quantity is over the sites that have it in all the methods shown, if there are at least four, and a method that lacks over a fifth of its sites isn't shown. Any groups are by the metals about the defect's anion at the start.", "film's_making": "The film is modelled by 7 cubic, periodic and stoichiometric cells of 162 atoms, with no surface and no hydrogen of their own. A learned potential cooled each from a melt, at 10 K/ps from 1,900 to 700 K, at no pressure. 3 more of this film's cells were dropped for beginning to crystallise. r²SCAN relaxed the cells to zero pressure, though a cube keeps a shear stress of about 1 GPa, and aged them: it put a vacancy (neutral, and +2) or a proton at each O, or a hydride beside each metal atom, relaxed, undid that and relaxed again, and kept any form that was over 0.04 eV lower with no O–O or metal–metal bond. A wider search can still find lower ones. A sputtered or ALD film isn't made so, and its structure may differ.", "known_errors": {"hops": "At 14 sites of seven such defects in two compositions, r²SCAN's search was repeated with about twice the starts and paths. Two, of F and Cl in an O's place, found lower starts and hadn't ended. Of the others' 14 lowest barriers, eight stayed within 0.05 eV, and six fell, by 3 to 23%, so a lower hop is often missed. Converged again in cells four times as large, in r²SCAN at the lower cutoff, 13 barriers moved by 0.06 eV (root mean square; 4% of their mean), and one of them by about 20%. Another, which moves 26 atoms, didn't converge there. At the same structures, 94 r²SCAN barriers, none of them O₂'s, differed in VASP by 0.05 eV (root mean square; 4% of their mean), and the oxide ion's by 9%. Against the RPA at the same structures, 131 barriers of F, Cl, N₂ and the oxide ion differed by 8% in r²SCAN, 4% in HSE06, 5% in DD-PBE0 and 14% in HISS (root mean squares, over their mean of 1.3 eV). These defects' prefactors weren't tested, and nor was the harmonic approximation."}, "lab_check": {"hops": "We know of no measured barrier or rate that is surely this defect's, so these values are unchecked."}, "density_g/cm³": 6.06, "sites": "14 in 7 cells, each an O that was chosen at random, apart from its cell's others", "sites_at_which_a_hop_was_found,_by_charge": {"+1": 14}, "the barrier of the lowest hop found at charge +1 (F moves to another place), in eV": {"sites": 12, "mean": {"r²SCAN": 1.72, "HSE06": 1.76, "DD-PBE0": 1.76, "HISS": 1.84, "HSE06, relaxed": 1.75}, "standard_deviation": {"r²SCAN": 0.76, "HSE06": 0.79, "DD-PBE0": 0.79, "HISS": 0.82, "HSE06, relaxed": 0.8}, "least": {"r²SCAN": 0.45, "HSE06": 0.52, "DD-PBE0": 0.52, "HISS": 0.65, "HSE06, relaxed": 0.49}, "most": {"r²SCAN": 2.96, "HSE06": 3.07, "DD-PBE0": 3.09, "HISS": 3.31, "HSE06, relaxed": 3.07}}, "log10 of the rate per second of the lowest hop found at charge +1 (F moves to another place), at 100 °C": {"sites": 11, "mean": {"r²SCAN": -12.4, "HSE06": -12.8, "DD-PBE0": -12.9, "HISS": -13.9, "HSE06, relaxed": -12.9}, "standard_deviation": {"r²SCAN": 9.2, "HSE06": 9.8, "DD-PBE0": 9.8, "HISS": 10.4, "HSE06, relaxed": 9.9}}, "log10 of the rate per second of the lowest hop found at charge +1 (F moves to another place), at 250 °C": {"sites": 11, "mean": {"r²SCAN": -5.3, "HSE06": -5.6, "DD-PBE0": -5.6, "HISS": -6.3, "HSE06, relaxed": -5.6}, "standard_deviation": {"r²SCAN": 6.6, "HSE06": 7.1, "DD-PBE0": 7.1, "HISS": 7.5, "HSE06, relaxed": 7.1}}, "log10 of the rate per second of the lowest hop found at charge +1 (F moves to another place), at 400 °C": {"sites": 11, "mean": {"r²SCAN": -1.3, "HSE06": -1.6, "DD-PBE0": -1.6, "HISS": -2.1, "HSE06, relaxed": -1.6}, "standard_deviation": {"r²SCAN": 5.2, "HSE06": 5.5, "DD-PBE0": 5.5, "HISS": 5.8, "HSE06, relaxed": 5.5}}}